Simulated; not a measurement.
{"formula": "Mg3VH7", "space_group": "P6_3/mmc", "property": "magnetic ground state among collinear orders", "method": {"name": "r²SCAN", "program": "dft", "known_error": "On metals of V to Ni other than oxides and halides in our tests, it told rightly whether a magnet has a net moment or is an antiferromagnet in 82 of 96, made strong magnets' net moments 14% too large on average, and gave moments to 13 of 22 that have no magnetic order. Its competing phases and elements may have used any of our builds. Put on one zero, their energies agreed within 0.13 meV per atom in nine of ten, but about one magnetic run in fifty ended in another state."}, "notes": ["The moments are spins alone, and a site's is that within a sphere whose radius is about 0.4 of its atom's shortest bond.", "r²SCAN can give a metal moments that are too large, or that the real one lacks, and can choose the wrong order."], "caution": "Some of these results are doubtful; see the notes after them.", "values": {"magnetic_order": "ferromagnetic", "kind_of_order_is_decided_in_this_method": true, "net_moment_μB_per_formula_unit": 2.0, "magnetisation_T": 0.22, "site_moments_μB": {"V": 1.13}, "spin_polarisation_at_fermi_level_percent": -100, "whole_band_gap_of_the_insulating_spin_eV": 2.69, "list_of_orders": [{"order": "parallel spins", "energy_meV_per_magnetic_atom": 0}, {"order": "spins opposed in none of the V–V pairs at 4.82 Å and half at 5.30 Å", "energy_meV_per_magnetic_atom": 15.8}, {"order": "spins opposed in none of the V–V pairs at 4.82 Å and all at 5.30 Å", "energy_meV_per_magnetic_atom": 30}, {"order": "spins opposed in 2/3 of the V–V pairs at 4.82 Å and all at 5.30 Å", "energy_meV_per_magnetic_atom": 144}]}, "structure": {"cell": {"a": 4.818, "c": 10.597}, "sites": [["Mg", "2b", 0, 0, 0.25], ["Mg", "4f", "1/3", "2/3", 0.0702], ["V", "2a", 0, 0, 0], ["H", "2c", "1/3", "2/3", 0.25], ["H", "12k", 0.1661, 0.3322, 0.6022]], "relaxed_in": "r²SCAN", "starting_structure": "a guess, made by putting other elements into another crystal's structure, and relaxing or resizing it with learned potentials"}, "ground_state": {"method": "r²SCAN", "program": "dft", "energy_above_hull_meV_per_atom": 87}, "notes_on_the_results": {"notes": ["By their coarse meshes of k-points, the list's energies can be several meV off.", "The polarisation is averaged over about 0.1 eV, and is negative since it favours the minority spin.", "This is the lowest state found from seven collinear starts. The list's distances and energies, per V, are from rougher runs with fewer k-points, on the structure relaxed from parallel spins. With the two compared states relaxed and with the full k-points, the best other state of short period (spins opposed in none of the pairs at 4.82 Å and all at 5.30 Å) lies 26 meV per V higher. An order that turns over less often, as with two layers up and two down, or unevenly, as with one spin in four, lies closer to parallel spins, at +13.5 meV per V with the full k-points, but isn't counted as the best other state. The list leaves out further states, from +145 up.", "It is a half-metal, with its gap in the majority spin."]}}